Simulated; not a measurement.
{"property": "local vibrational modes of a defect", "host": "monoclinic HfO₂", "formula": "HfO2", "defect": "C on a site of O paired with Ca on a site of Hf", "symbol": "C_O–Ca_Hf", "charge": "+2", "space_group_of_the_host": "P2_1/c", "series": ["Local modes of C on a site of O paired with another defect, in monoclinic HfO₂", "Local modes of C_O–Ca_Hf in monoclinic HfO₂, by charge", "Local modes of C_O–Ca_Hf(+2) across hosts"], "method": "Every value is calculated by DFT, and not measured, in the plane-wave PAW program VASP 6.6.1, and is in the meta-GGA r²SCAN unless it's under another method's name. The cell has 96 sites, on the lattice of r²SCAN in our DFT code, with one mean-value k-point, a cutoff of 500 eV and the PAW files C_GW_new, Ca_sv_GW, Hf_sv_GW and O_GW_new. Its charge has a uniform background, and its forces no correction for that. Each run began with a rough one in PBEsol, from neutral atoms, whose mismatch in charge can set off a BRMIX warning there. The form and spin that it starts from were the lowest at this charge in HSE06, in a search of many sites, shapes and spins in our DFT code, on an earlier build, in which this charge is stable for some Fermi levels. That leaves out states whose carrier spreads into the host's bands. Such a search misses a lower form in about 4% of cases. r²SCAN relaxed that start, and moved the light atom (C#1) by ±0.02 Å along three axes. The other force constants began as the perfect supercell's in r²SCAN, with guessed springs for new bonds. Those that a local mode needs were then calculated, by further moves along it, until at least 95% of it lay along calculated moves. That analysis is by our own code. To compare methods, the screened hybrid HSE06 and the GGAs PBEsol and RPBE were each set to relax the defect in that cell, and to move it there along the highest of those modes, up to three (only the highest of a degenerate set), allowing for a small change in their shape. As a check, r²SCAN did the same in a larger cell, of 144 sites. All keep that one lattice. Each method's own would change its values. There is no dispersion term, spin–orbit coupling, temperature or zero-point expansion of the lattice.", "lab_check": "For modes of heavier atoms, r²SCAN passed a check against 45 measured lines in semiconductors, with none in an oxide. It found no mode for one. Its harmonic values of the rest were 2.0% off on average and 9% at worst, and its changes between defects in one host were 8% off, with the right sign in 269 of the 270 that were over 3%. HSE06 was about 2% off, and PBEsol and RPBE 3 to 4% too low. Over both H and heavier atoms, 45 isotope shifts were 4.6% off. Most of the measured lines were read in abstracts, reviews and tables, and no mode in a gap of the host's bands was among them.", "known_error": "In 95 defects in oxides, nitrides and other crystals with wide gaps, a cell of about twice this size changed local modes by 0.5% on average and 2.6% at most, but for one that relaxed otherwise. A 2×2×2 k-mesh changed those of about 120 defects by 0.2% on average and 3% at most. Harder PAW files at 950 eV changed 115 defects' modes by 0.5% on average and 7% at most. Moving every atom changed three defects' by at most 0.2%. A mode near a band's edge can count as local in one cell and not in another, and one can be missed if it's weakly localised, above all in a gap, or if it lies mostly on a displaced neighbour. Under 1,000 cm⁻¹ HSE06's values, which come from its forces, are now and then rough. ", "definitions": "A local mode here lies outside the perfect crystal's phonon bands (over 1% above their top, or in a gap and 2.5% clear of them), and has at least 30% of its kinetic energy on the light atoms and their neighbours. The defect's other atoms may have modes of their own, which are given apart, and only where they were calculated and lie over 2% above the bands. The point group is that of the atoms within about 3 Å of the defect, to 0.05 Å. Modes that it makes degenerate are given as one, at their mean, since the cell's shape and its k-points can split them, and can lower the point group too. Wavenumbers are harmonic unless they're called anharmonic, and are for each element's commonest isotope. Whether a mode shows in infrared absorption or Raman scattering isn't calculated. A light atom's force constants and own wavenumbers are with every other atom held, along its three principal axes, and aren't lines of a spectrum. Its quartiles are those of the wavenumbers among which its kinetic energy along that axis is shared once all atoms move. Inside the host's bands these are rough, since they rest mostly on the perfect crystal's force constants, and are no sharp lines. A small v is a vacancy.", "structure_in_r²SCAN": {"shape": "One C lies between the sites, with 2 O at 1.29 to 1.33 Å, 3 Hf at 2.45 to 2.79 Å and 1 Ca at 2.52 Å. One Ca lies on a 7-fold site of Hf, with 6 O at 2.19 to 2.34 Å and 1 C at 2.52 Å. A 3-fold site of O is empty, 1.20 Å from the C and 2.28 Å from the Ca. Those two atoms are 2.52 Å apart. Of the host's other atoms, these have drawn apart: Hf–O from 2.14 to 3.07 Å.", "point_group": "C1", "atoms_Å": {"C#1": "0.000 0.000 0.000", "O#2": "0.160 -1.078 0.691", "O#3": "-0.256 -0.136 -1.303", "Hf#4": "1.168 2.031 0.716", "Ca#5": "-2.091 -0.709 1.212", "Hf#6": "-1.525 1.710 -1.509", "Hf#7": "1.656 -1.134 -1.932"}, "largest_force_left_eV/Å": 0.005}, "electrons_in_r²SCAN": {"net_spin_μB": 0, "least_gap_within_one_spin_at_the_k_point_eV": 3.15, "energies_of_other_net_spins_above_it_unrelaxed_eV": {"2 μB": 2.46}}, "top_of_the_host's_phonon_bands_in_r²SCAN": "820 cm⁻¹, from the force constants of a perfect cell of 144 sites. Those lack the long-range field of the longest longitudinal optical waves, which may lie higher, or in a gap. Without that field a gap among the optical bands can also close, and a mode in it then isn't listed.", "local_modes": [{"r²SCAN_wavenumber_cm⁻¹": 1306, "degeneracy": 1, "lies": "59% above the host's phonon bands", "motion": "It mainly stretches O#2–C#1.", "shares_of_its_kinetic_energy": {"C#1": 0.61, "O#2": 0.36}, "moves_for_a_longest_of_1": {"C#1": "-0.14 0.95 -0.27", "O#2": "0.10 -0.59 0.29", "O#3": "0.01 -0.08 -0.11"}, "changes_of_bonds_with_those_moves": {"C#1–O#2": 1.62, "C#1–Hf#4": -0.65, "C#1–Ca#5": 0.29, "C#1–Hf#6": -0.82, "C#1–Hf#7": 0.28}, "isotopes_in_r²SCAN": [{"change": "¹³C in place of ¹²C at C#1", "wavenumber_cm⁻¹": 1275, "shift_cm⁻¹": -31.1}, {"change": "¹⁸O in place of ¹⁶O at O#2", "wavenumber_cm⁻¹": 1280, "shift_cm⁻¹": -26.5}], "by_method_cm⁻¹": {"r²SCAN": 1306, "HSE06": 1371, "PBEsol": 1285, "RPBE": 1273, "r²SCAN in the larger cell": 1313}, "methods'_range_as_%_of_their_mean": 7.5}, {"r²SCAN_wavenumber_cm⁻¹": 1135, "degeneracy": 1, "lies": "38% above the host's phonon bands", "motion": "It mainly stretches O#3–C#1.", "shares_of_its_kinetic_energy": {"C#1": 0.65, "O#3": 0.33}, "moves_for_a_longest_of_1": {"C#1": "0.06 0.21 0.98", "O#2": "0.01 -0.02 -0.09", "O#3": "-0.09 -0.16 -0.58"}, "changes_of_bonds_with_those_moves": {"C#1–O#2": -0.39, "C#1–O#3": 1.59, "C#1–Hf#4": -0.49, "C#1–Ca#5": -0.38, "C#1–Hf#6": 0.44, "C#1–Hf#7": 0.74}, "isotopes_in_r²SCAN": [{"change": "¹³C in place of ¹²C at C#1", "wavenumber_cm⁻¹": 1106, "shift_cm⁻¹": -28.8}, {"change": "¹⁸O in place of ¹⁶O at O#3", "wavenumber_cm⁻¹": 1114, "shift_cm⁻¹": -20.5}], "by_method_cm⁻¹": {"r²SCAN": 1135, "HSE06": 1205, "PBEsol": 1129, "RPBE": 1111, "r²SCAN in the larger cell": 1137}, "methods'_range_as_%_of_their_mean": 8.2}], "light_atoms_in_r²SCAN": [{"atom": "C#1", "neighbours_Å": {"O#2": 1.291, "O#3": 1.335, "Hf#4": 2.45, "Ca#5": 2.519, "Hf#6": 2.744, "Hf#7": 2.786}, "principal_axes": [{"axis": "-0.14 0.93 -0.35", "force_constant_eV/Å²": 50.1, "own_wavenumber_cm⁻¹": 1065, "quartiles_cm⁻¹": [390, 1310, 1310]}, {"axis": "0.00 -0.35 -0.94", "force_constant_eV/Å²": 39.2, "own_wavenumber_cm⁻¹": 943, "quartiles_cm⁻¹": [420, 1130, 1130]}, {"axis": "0.99 0.13 -0.05", "force_constant_eV/Å²": 8.97, "own_wavenumber_cm⁻¹": 451, "quartiles_cm⁻¹": [390, 480, 500]}]}], "bonds_by_method_Å": {"mean from C#1 to O#2 and O#3": {"r²SCAN": 1.313, "HSE06": 1.302, "PBEsol": 1.317, "RPBE": 1.323, "r²SCAN in the larger cell": 1.312}}, "host_crystal": {"primitive_cell_Å": ["5.1136 0.0000 -0.0068", "0.0000 5.1816 0.0000", "-0.8647 0.0000 5.2237"], "supercell_matrices": {"96 sites": [[0, 0, -2], [2, 0, 1], [-1, -2, 0]]}}, "run_times": ["r²SCAN relaxation, force constants and local modes, in VASP, in the small cell (96 atoms): 4,066 s on 16 vCPUs (AMD EPYC).", "HSE06 relaxation and displacements, in VASP, in the small cell (96 atoms): 5,318 s on 32 vCPUs (AMD EPYC).", "PBEsol relaxation and displacements, in VASP, in the small cell (96 atoms): 1,162 s on 16 vCPUs (AMD EPYC).", "RPBE relaxation and displacements, in VASP, in the small cell (96 atoms): 1,541 s on 16 vCPUs (AMD EPYC).", "r²SCAN relaxation and displacements, in VASP, in the main cell (144 atoms): 3,952 s on 32 vCPUs (AMD EPYC).", "r²SCAN single point at another spin, in VASP, in the small cell (96 atoms): 211 s on 32 vCPUs (AMD EPYC)."]}